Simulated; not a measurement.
{"series": "Light impurities in NbB₂, at B vacancies", "what_changes": "the guest", "about": "These values are gathered from the members' own records, and the series may have further members that aren't given here. A pair of members is compared in the methods that have both. The methods disagree on it if two put it in opposite orders, each by more than any stated margin, and it's otherwise too close to tell if one is within that margin. Signs are counted likewise. A percentage is null where the mean size is within the margin. Agreement between methods doesn't show that they're right.", "quantities": [{"quantity": "the static solution energy from the guest's element, with the removed atom going to its own pure element, in eV", "methods_and_checks": ["Calculated in VASP, in an ideal crystal, at r²SCAN's structures, which began from learned potentials' searches. The other methods are single points. We found no sound measurement for this sort of guest and host, so these values are unchecked."], "members": [{"member": "H", "note": "The guest's element is taken as H₂ gas. Its own record lists a doubt.", "r²SCAN": 0.99, "r²SCAN+rVV10": 1.0, "PBEsol": 0.94, "RPBE": 1.1}, {"member": "C", "note": "The guest's element is taken as diamond, which is not its standard state. Its own record lists a doubt.", "r²SCAN": 2.6, "r²SCAN+rVV10": 2.61, "PBEsol": 2.53, "RPBE": 2.5}, {"member": "N", "note": "The guest's element is taken as N₂ gas. Its own record lists a doubt.", "r²SCAN": 2.99, "r²SCAN+rVV10": 2.91, "PBEsol": 2.91, "RPBE": 3.31}, {"member": "O", "note": "The guest's element is taken as O₂ gas. Its own record lists a doubt.", "r²SCAN": 0.84, "r²SCAN+rVV10": 0.78, "PBEsol": 1.05, "RPBE": 1.31}, {"member": "F", "note": "The guest's element is taken as F₂ gas. Its own record lists a doubt.", "r²SCAN": 1.24, "r²SCAN+rVV10": 1.21, "PBEsol": 1.65, "RPBE": 1.8}, {"member": "Cl", "note": "The guest's element is taken as Cl₂ gas. Its own record lists a doubt.", "r²SCAN": 8.09, "r²SCAN+rVV10": 7.97, "PBEsol": 7.99, "RPBE": 8.24}], "agreement": {"margin": 0.03, "all methods": {"on_each_member's_sign": {"agree": 6, "disagree": 0}, "on_each_pair's_order": {"agree": 14, "disagree": 1}}, "r²SCAN+rVV10 against r²SCAN": {"on_each_member's_sign": {"agree": 6, "disagree": 0}, "on_each_pair's_order": {"agree": 15, "disagree": 0}, "mean_difference": -0.045, "mean_absolute_difference_as_percent_of_the_mean_size": 1.9, "mean_absolute_difference_in_changes_between_members_as_percent_of_their_mean_size": 2.2}, "PBEsol against r²SCAN": {"on_each_member's_sign": {"agree": 6, "disagree": 0}, "on_each_pair's_order": {"agree": 14, "disagree": 1}, "mean_difference": 0.0533, "mean_absolute_difference_as_percent_of_the_mean_size": 5.5, "mean_absolute_difference_in_changes_between_members_as_percent_of_their_mean_size": 7.9}, "RPBE against r²SCAN": {"on_each_member's_sign": {"agree": 6, "disagree": 0}, "on_each_pair's_order": {"agree": 14, "disagree": 1}, "mean_difference": 0.252, "mean_absolute_difference_as_percent_of_the_mean_size": 10.2, "mean_absolute_difference_in_changes_between_members_as_percent_of_their_mean_size": 10.4}}}, {"quantity": "the static binding energy of an interstitial guest to the vacancy, positive where they attract, in eV", "methods_and_checks": ["Calculated in VASP, in an ideal crystal, at r²SCAN's structures, which began from learned potentials' searches. The other methods are single points. We found no sound measurement for this sort of guest and host, so these values are unchecked."], "members": [{"member": "H", "note": "Its own record lists a doubt.", "r²SCAN": 1.55, "r²SCAN+rVV10": 1.55, "PBEsol": 1.53, "RPBE": 1.5}, {"member": "C", "note": "Its own record lists a doubt.", "r²SCAN": 3.09, "r²SCAN+rVV10": 3.19, "PBEsol": 3.43, "RPBE": 3.01}, {"member": "N", "note": "Its own record lists a doubt.", "r²SCAN": 0.98, "r²SCAN+rVV10": 1.04, "PBEsol": 1.31, "RPBE": 1.05}, {"member": "O", "note": "Its own record lists a doubt.", "r²SCAN": 1.0, "r²SCAN+rVV10": 1.03, "PBEsol": 1.16, "RPBE": 1.04}, {"member": "F", "note": "Its own record lists a doubt.", "r²SCAN": 2.23, "r²SCAN+rVV10": 2.23, "PBEsol": 2.26, "RPBE": 2.21}, {"member": "Cl", "note": "Its own record lists a doubt.", "r²SCAN": 3.36, "r²SCAN+rVV10": 3.38, "PBEsol": 3.42, "RPBE": 3.23}], "agreement": {"margin": 0.03, "all methods": {"on_each_member's_sign": {"agree": 6, "disagree": 0}, "on_each_pair's_order": {"agree": 13, "disagree": 0, "too_close_to_tell": 2}}, "r²SCAN+rVV10 against r²SCAN": {"on_each_member's_sign": {"agree": 6, "disagree": 0}, "on_each_pair's_order": {"agree": 14, "disagree": 0, "too_close_to_tell": 1}, "mean_difference": 0.035, "mean_absolute_difference_as_percent_of_the_mean_size": 1.7, "mean_absolute_difference_in_changes_between_members_as_percent_of_their_mean_size": 3.7}, "PBEsol against r²SCAN": {"on_each_member's_sign": {"agree": 6, "disagree": 0}, "on_each_pair's_order": {"agree": 13, "disagree": 0, "too_close_to_tell": 2}, "mean_difference": 0.15, "mean_absolute_difference_as_percent_of_the_mean_size": 7.7, "mean_absolute_difference_in_changes_between_members_as_percent_of_their_mean_size": 14.9}, "RPBE against r²SCAN": {"on_each_member's_sign": {"agree": 6, "disagree": 0}, "on_each_pair's_order": {"agree": 14, "disagree": 0, "too_close_to_tell": 1}, "mean_difference": -0.0283, "mean_absolute_difference_as_percent_of_the_mean_size": 3.2, "mean_absolute_difference_in_changes_between_members_as_percent_of_their_mean_size": 7.4}}}]}